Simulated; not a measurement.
{"subject": "Diffusion of Sn along the coincidence interface of Cu(111) with Ru(0001)", "series": ["Solutes and the host's own atoms diffusing along the coincidence interface of Cu(111) with Ru(0001), in which the moving element changes", "Diffusion of Sn along interfaces of Cu (fcc), in which the liner or cap changes"], "method": "Plane-wave PAW r²SCAN, at a cutoff of 450 eV, with no spin–orbit coupling, zero-point energy, tunnelling or entropy. The periodic cell has 417 sites and one defect, 15.8 Å from its images. Its size is fixed, as are the atoms at its second interface, 14.7 Å away through the Cu and 8.7 Å on the other side. The perfect crystal's cell has 108 sites, and meshes that are about as dense. A learned potential proposed the defect's forms and the hops between them, some of several atoms at once, from 4.5 Å into the Cu, where heights are negative, to 1.0 Å beyond the interface. The guest wasn't tried on the sites of the Ru or inside that, where it may lie lower. An optimiser of ours then relaxed on r²SCAN's forces the forms that might be lowest, and the forms and saddles of the lowest routes, aiming at 0.03 eV/Å, on 2 k-points and with a Gaussian smearing of 0.25 eV. Those runs had no spin. It passed by those of the host's hops that the potential, corrected by the case's DFT results, put about 0.3 eV or more under their route's top. Hops in which atoms pass from site to site in a ring round the cell were left out. Each relaxed hop was traced from end to end, in steps that move no atom by more than about 1 Å, so a short one may have no points but its ends and its top. No frequencies were calculated. Each energy is a single point on 12 k-points, with a search for lower electronic states, extrapolated from a smearing of 0.15 eV. There the program solves a few k-points and interpolates to the rest, and the search's trials take a coarser mesh. The other methods are such single points on r²SCAN's deciding structures, on 12 k-points, scaled to their own volume of Cu: PBEsol (360 eV, lengths × 0.9964) and RPBE (360 eV, lengths × 1.0269). Lengths, charges and moments are r²SCAN's. A route is a chain of hops that carries Sn on without end, at least partly along the named direction, and its migration barrier is its highest point over that defect's lowest form. A guest and its vacancy or extra atom travel together, within about half the cell's width, so routes on which they part are left out. Each activation energy counts from the lowest state in its own cell, so where the interface binds the mover it can have a higher one than the crystal and still carry more. An activation energy adds the cost of forming that defect from the lowest state of Sn in the same cell, with the host's atoms taken from or given to the perfect crystal.", "known_errors": "In random cases without a gap, a second search, twice as hard and on another potential, changed the easiest direction's value by 0.03 eV on average (2% of the mean value), and by over 0.1 eV in 4 of 32, and the other direction's by 0.02 eV on average (1% of the mean value), and by over 0.1 eV in 3 of 32. In tests, mostly of metals' grain boundaries, a new search in a cell of about twice the area changed the easiest direction's value by 0.15 eV on average (8% of the mean value), and by over 0.1 eV in 7 of 12, and the other direction's by 0.13 eV on average (6% of the mean value), and by over 0.1 eV in 3 of 11. One ordered boundary or interface at 0 K isn't a real one, which is more disordered and has many routes.", "lab_check": "This sort missed its lab check, of activation energies along wires' interfaces. Differences between liners or caps were off by 0.39 eV, or 128% of their measured size. Real liners and caps are often amorphous, and ours are crystals.", "clean_interface": {"method": "r²SCAN", "surface_cells_of_wire_and_partner": [13, 12], "angle_between_their_shortest_lattice_vectors_deg": 16.1, "wire_strain_percent": 0, "partner_principal_strains_percent": [-2.7, -2.7], "wire_thickness_A": 14.7, "partner_thickness_A": 8.7, "wire_atoms_in_a_full_layer": 13, "wire_atoms_added_at_the_interface": 0, "wires_outer_layers": [{"atoms": 13, "spacing_from_the_partners_first_layer_A": 2.29}], "pairs_across_the_interface": {"Cu-Ru": {"shortest_A": 2.47, "within_3.34_A": {"pairs_per_nm2": 58.4, "mean_A": 2.85}}}, "work_of_separation_J_m2": 3.27, "work_of_parting_one_layer_within_the_wire_J_m2": 3.22, "found_by": "learned potentials' searches over translations and the number of the wire's atoms, with the lowest forms relaxed in r²SCAN. The orientation and termination were chosen, and the interface was kept sharp."}, "doubts": ["This cell has three times the area of our usual one for this interface, in which a defect can join its own image, so other movers' values in that one aren't strictly comparable."], "in_the_perfect_crystal": [{"defect": "Sn on a site", "searched": {"PET-MAD": {"starts": 5, "forms": 1}, "r²SCAN": {"forms": 1}}, "forms": [{"form": "A", "Sn": {"neighbours_A": {"Cu": [2.61, 2.61, 2.61, 2.61, 2.61, 2.62, 2.62, 2.62, 2.62, 2.62, 2.62, 2.62]}, "next_atom_beyond_those_A": 3.59, "Voronoi_volume_A3": 12.7, "from_the_nearest_Cu_site_A": 0.0, "Bader_charge_e": 0.35}, "over_the_lowest_form_eV": {"r²SCAN": 0.0}}], "lowest_form_over_the_lowest_state_of_Sn_here_eV": {"r²SCAN": 0.0, "PBEsol": 0.0, "RPBE": 0.0}}, {"defect": "Sn in place of Cu, with one Cu vacancy", "searched": {"PET-MAD": {"starts": 20, "forms": 6, "paths": 10}, "r²SCAN": {"forms": 2, "paths": 2, "further_tops_looked_at": 1}}, "forms": [{"form": "A", "Sn": {"neighbours_A": {"Cu": [2.56, 2.56, 2.56, 2.56, 2.61, 2.61, 2.68, 2.68, 2.68, 2.68, 2.74]}, "next_atom_beyond_those_A": 3.41, "Voronoi_volume_A3": 14.0, "from_the_nearest_Cu_site_A": 0.2, "Bader_charge_e": 0.36}, "emptiest_Cu_site_before_it_was_emptied": {"neighbours_A": {"Cu": [2.53, 2.53, 2.53, 2.53, 2.53, 2.53, 2.53, 2.53, 2.53, 2.53, 2.53, 2.53]}, "next_atom_beyond_those_A": 3.58, "Voronoi_volume_A3": 11.4}, "nearest_atom_to_that_site_now_A": 2.33, "Sn_to_that_A": 2.33, "over_the_lowest_form_eV": {"r²SCAN": 0.0}}, {"form": "B", "Sn": {"neighbours_A": {"Cu": [2.61, 2.61, 2.61, 2.61, 2.61, 2.62, 2.62, 2.62, 2.62, 2.63, 2.63, 2.63]}, "next_atom_beyond_those_A": 3.57, "Voronoi_volume_A3": 12.7, "from_the_nearest_Cu_site_A": 0.02, "Bader_charge_e": 0.35}, "emptiest_Cu_site_before_it_was_emptied": {"neighbours_A": {"Cu": [2.53, 2.53, 2.53, 2.53, 2.53, 2.53, 2.53, 2.53, 2.53, 2.53, 2.53, 2.53]}, "next_atom_beyond_those_A": 3.58, "Voronoi_volume_A3": 11.4}, "nearest_atom_to_that_site_now_A": 2.43, "Sn_to_that_A": 4.36, "over_the_lowest_form_eV": {"r²SCAN": 0.33}}], "lowest_form_over_the_lowest_state_of_Sn_here_eV": {"r²SCAN": 0.82, "PBEsol": 0.91, "RPBE": 0.72}, "main_hops": [{"hop": 1, "between_forms": ["A", "A"], "atoms_that_move_A": [["Sn", 2.13]], "Sn_at_the_top": {"neighbours_A": {"Cu": [2.45, 2.45, 2.45, 2.45, 2.79, 2.79, 2.79, 2.79]}, "next_atom_beyond_those_A": 3.32, "Voronoi_volume_A3": 15.6, "Bader_charge_e": 0.43}, "top_over_its_two_ends_eV": {"r²SCAN": [0.51, 0.51]}, "top_over_the_lowest_form_eV": {"r²SCAN": 0.51}}, {"hop": 2, "between_forms": ["A", "B"], "atoms_that_move_A": [["Cu", 2.42]], "Cu_at_the_top": {"neighbours_A": {"Cu": [2.33, 2.34, 2.35, 2.35]}, "next_atom_beyond_those_A": 2.73, "Voronoi_volume_A3": 14.5, "Bader_charge_e": 0.07}, "top_over_its_two_ends_eV": {"r²SCAN": [0.86, 0.52]}, "top_over_the_lowest_form_eV": {"r²SCAN": 0.86}}], "lowest_route_in_any_direction": {"hops_in_a_repeat": 7, "repeat_A": 2.53, "highest_hop": 2, "migration_barrier_eV": {"r²SCAN": 0.86, "PBEsol": 0.86, "RPBE": 0.73}}}, {"defect": "Sn as an interstitial, or on a site beside an interstitial Cu atom", "not_calculated": "The learned potential put this defect's forms, and any routes that it found, over 1 eV above another's."}], "at_the_interface": [{"defect": "Sn on a site", "searched": {"PET-MAD": {"starts": 26, "forms": 10}, "r²SCAN": {"forms": 5}}, "forms": [{"form": "A", "Sn": {"height_A": -1.1, "neighbours_A": {"Cu": [2.53, 2.62, 2.63, 2.64, 2.65, 2.67, 2.67, 2.68, 2.69], "Ru": [2.63, 2.8, 2.88]}, "next_atom_beyond_those_A": 3.51, "Voronoi_volume_A3": 13.5, "from_the_nearest_Cu_site_A": 0.04, "Bader_charge_e": 0.41}, "over_the_lowest_form_eV": {"r²SCAN": 0.0}}, {"form": "B", "Sn": {"height_A": -1.12, "neighbours_A": {"Cu": [2.52, 2.55, 2.6, 2.61, 2.65, 2.65, 2.67, 2.72, 2.74], "Ru": [2.63, 2.72]}, "next_atom_beyond_those_A": 3.21, "Voronoi_volume_A3": 13.4, "from_the_nearest_Cu_site_A": 0.02, "Bader_charge_e": 0.41}, "over_the_lowest_form_eV": {"r²SCAN": 0.06}}, {"form": "C", "Sn": {"height_A": -1.13, "neighbours_A": {"Cu": [2.54, 2.58, 2.58, 2.6, 2.63, 2.68, 2.69, 2.69, 2.75], "Ru": [2.57, 2.86, 3.06]}, "next_atom_beyond_those_A": 3.45, "Voronoi_volume_A3": 13.5, "from_the_nearest_Cu_site_A": 0.01, "Bader_charge_e": 0.41}, "over_the_lowest_form_eV": {"r²SCAN": 0.09}}], "lowest_form_over_the_lowest_state_of_Sn_here_eV": {"r²SCAN": 0.0, "PBEsol": 0.0, "RPBE": 0.0}}, {"defect": "Sn in place of Cu, with one Cu vacancy", "searched": {"PET-MAD": {"starts": 280, "forms": 235, "paths": 290}, "r²SCAN": {"forms": 23, "paths": 14, "further_tops_looked_at": 4}}, "forms": [{"form": "A", "Sn": {"height_A": -1.11, "neighbours_A": {"Cu": [2.55, 2.58, 2.59, 2.6, 2.66, 2.69, 2.79, 2.82], "Ru": [2.6, 2.78, 3.02]}, "next_atom_beyond_those_A": 3.41, "Voronoi_volume_A3": 14.9, "from_the_nearest_Cu_site_A": 0.21, "Bader_charge_e": 0.42}, "emptiest_Cu_site_before_it_was_emptied": {"height_A": -1.24, "neighbours_A": {"Cu": [2.44, 2.46, 2.49, 2.51, 2.51, 2.51, 2.53, 2.59, 2.6], "Ru": [2.47]}, "next_atom_beyond_those_A": 3.17, "Voronoi_volume_A3": 12.2}, "nearest_atom_to_that_site_now_A": 2.29, "Sn_to_that_A": 2.29, "over_the_lowest_form_eV": {"r²SCAN": 0.0}}, {"form": "B", "Sn": {"height_A": -1.16, "neighbours_A": {"Cu": [2.5, 2.52, 2.58, 2.59, 2.8, 2.9, 2.94, 3.05, 3.07], "Ru": [2.57, 2.86, 3.04]}, "next_atom_beyond_those_A": 3.52, "Voronoi_volume_A3": 15.5, "from_the_nearest_Cu_site_A": 0.51, "Bader_charge_e": 0.42}, "emptiest_Cu_site_before_it_was_emptied": {"height_A": -1.24, "neighbours_A": {"Cu": [2.44, 2.46, 2.49, 2.51, 2.51, 2.51, 2.53, 2.59, 2.6], "Ru": [2.47]}, "next_atom_beyond_those_A": 3.17, "Voronoi_volume_A3": 12.2}, "nearest_atom_to_that_site_now_A": 2.03, "Sn_to_that_A": 2.03, "over_the_lowest_form_eV": {"r²SCAN": 0.1}}, {"form": "C", "Sn": {"height_A": -1.13, "neighbours_A": {"Cu": [2.49, 2.58, 2.59, 2.59, 2.6, 2.68, 2.7, 2.82], "Ru": [2.63, 2.71, 3.09]}, "next_atom_beyond_those_A": 3.33, "Voronoi_volume_A3": 14.4, "from_the_nearest_Cu_site_A": 0.11, "Bader_charge_e": 0.4}, "emptiest_Cu_site_before_it_was_emptied": {"height_A": -1.15, "neighbours_A": {"Cu": [2.44, 2.46, 2.47, 2.48, 2.52, 2.6, 2.6, 2.61, 2.63], "Ru": [2.51, 2.84, 3.04]}, "next_atom_beyond_those_A": 3.45, "Voronoi_volume_A3": 12.2}, "nearest_atom_to_that_site_now_A": 2.26, "Sn_to_that_A": 2.54, "over_the_lowest_form_eV": {"r²SCAN": 0.42}}, {"form": "D", "Sn": {"height_A": -1.14, "neighbours_A": {"Cu": [2.52, 2.56, 2.59, 2.62, 2.63, 2.63, 2.67, 2.78], "Ru": [2.57, 2.84]}, "next_atom_beyond_those_A": 3.18, "Voronoi_volume_A3": 14.5, "from_the_nearest_Cu_site_A": 0.18, "Bader_charge_e": 0.41}, "emptiest_Cu_site_before_it_was_emptied": {"height_A": -1.12, "neighbours_A": {"Cu": [2.41, 2.44, 2.5, 2.53, 2.55, 2.57, 2.59, 2.6, 2.63], "Ru": [2.56, 2.68]}, "next_atom_beyond_those_A": 3.18, "Voronoi_volume_A3": 12.2}, "nearest_atom_to_that_site_now_A": 2.32, "Sn_to_that_A": 2.46, "over_the_lowest_form_eV": {"r²SCAN": 0.52}}, {"form": "E", "Sn": {"height_A": -1.14, "neighbours_A": {"Cu": [2.55, 2.57, 2.58, 2.61, 2.62, 2.68, 2.7, 2.74, 2.77], "Ru": [2.58, 2.81]}, "next_atom_beyond_those_A": 3.21, "Voronoi_volume_A3": 13.6, "from_the_nearest_Cu_site_A": 0.21, "Bader_charge_e": 0.42}, "emptiest_Cu_site_before_it_was_emptied": {"height_A": -1.15, "neighbours_A": {"Cu": [2.44, 2.46, 2.47, 2.48, 2.52, 2.6, 2.6, 2.61, 2.63], "Ru": [2.51, 2.84, 3.04]}, "next_atom_beyond_those_A": 3.45, "Voronoi_volume_A3": 12.2}, "nearest_atom_to_that_site_now_A": 2.13, "Sn_to_that_A": 4.06, "over_the_lowest_form_eV": {"r²SCAN": 0.59}}], "lowest_form_over_the_lowest_state_of_Sn_here_eV": {"r²SCAN": 0.49, "PBEsol": 0.59, "RPBE": 0.49}, "main_hops": [{"hop": 1, "between_forms": ["C", "D"], "atoms_that_move_A": [["Sn", 2.37]], "Sn_at_the_top": {"height_A": -1.13, "neighbours_A": {"Cu": [2.43, 2.44, 2.45, 2.79, 2.89, 2.92], "Ru": [2.59, 2.74]}, "next_atom_beyond_those_A": 3.15, "Voronoi_volume_A3": 15.8, "Bader_charge_e": 0.47}, "top_over_its_two_ends_eV": {"r²SCAN": [0.4, 0.3]}, "top_over_the_lowest_form_eV": {"r²SCAN": 0.82}}, {"hop": 2, "between_forms": ["one that isn't listed", "one that isn't listed"], "atoms_that_move_A": [["Cu", 1.97]], "Cu_at_the_top": {"height_A": -1.06, "neighbours_A": {"Cu": [2.36, 2.4, 2.47, 2.72, 2.72], "Ru": [2.58, 2.59]}, "next_atom_beyond_those_A": 3.05, "Voronoi_volume_A3": 15.3, "Bader_charge_e": 0.08}, "top_over_the_lowest_form_eV": {"r²SCAN": 0.89}}, {"hop": 3, "between_forms": ["one that isn't listed", "one that isn't listed"], "atoms_that_move_A": [["Cu", 2.71]], "Cu_at_the_top": {"height_A": -1.06, "neighbours_A": {"Cu": [2.36, 2.38, 2.84, 2.86], "Sn": [2.47], "Ru": [2.56, 2.63, 2.87]}, "next_atom_beyond_those_A": 3.17, "Voronoi_volume_A3": 15.5, "Bader_charge_e": 0.04}, "top_over_the_lowest_form_eV": {"r²SCAN": 0.89}}, {"hop": 4, "between_forms": ["D", "E"], "atoms_that_move_A": [["Cu", 2.05]], "Cu_at_the_top": {"height_A": -1.07, "neighbours_A": {"Cu": [2.34, 2.38, 2.43, 2.84, 2.95], "Ru": [2.48, 2.71]}, "next_atom_beyond_those_A": 3.01, "Voronoi_volume_A3": 15.1, "Bader_charge_e": 0.07}, "top_over_its_two_ends_eV": {"r²SCAN": [0.41, 0.34]}, "top_over_the_lowest_form_eV": {"r²SCAN": 0.93}}, {"hop": 5, "between_forms": ["one that isn't listed", "one that isn't listed"], "atoms_that_move_A": [["Cu", 2.71]], "Cu_at_the_top": {"height_A": -1.14, "neighbours_A": {"Cu": [2.3, 2.37, 2.38, 2.59, 2.8, 2.86], "Ru": [2.47, 2.9]}, "next_atom_beyond_those_A": 2.99, "Voronoi_volume_A3": 14.4, "Bader_charge_e": 0.07}, "top_over_the_lowest_form_eV": {"r²SCAN": 0.97}}], "lowest_route_along_[-101]": {"hops_in_a_repeat": 32, "repeat_A": {"[-101]": 2.53, "[1-21]": 8.76}, "highest_hop": 5, "migration_barrier_eV": {"r²SCAN": 0.97, "PBEsol": 0.98, "RPBE": 0.83}}, "lowest_route_along_[1-21]": {"hops_in_a_repeat": 32, "repeat_A": {"[-101]": 2.53, "[1-21]": 8.76}, "highest_hop": 5, "migration_barrier_eV": {"r²SCAN": 0.97, "PBEsol": 0.98, "RPBE": 0.83}}}, {"defect": "Sn as an interstitial, or on a site beside an interstitial Cu atom", "not_calculated": "The learned potential put this defect's forms, and any routes that it found, over 1 eV above another's."}], "result": {"in the perfect crystal": {"carried_in_r²SCAN_by": "Sn in place of Cu, with one Cu vacancy", "activation_energy_eV": {"r²SCAN": 1.68, "PBEsol": 1.77, "RPBE": 1.45}}, "along [-101]": {"carried_in_r²SCAN_by": "Sn in place of Cu, with one Cu vacancy", "activation_energy_eV": {"r²SCAN": 1.46, "PBEsol": 1.57, "RPBE": 1.33}}, "along [1-21]": {"carried_in_r²SCAN_by": "Sn in place of Cu, with one Cu vacancy", "activation_energy_eV": {"r²SCAN": 1.46, "PBEsol": 1.57, "RPBE": 1.33}}, "segregation_energy_eV_negative_if_bound": {"r²SCAN": -0.45, "PBEsol": -0.43, "RPBE": -0.5}, "easiest_top_over_the_lowest_state_in_the_perfect_crystal_eV": {"r²SCAN": 1.01, "PBEsol": 1.14, "RPBE": 0.83}, "easiest_direction_less_the_perfect_crystal_eV": {"r²SCAN": -0.22, "PBEsol": -0.21, "RPBE": -0.13}, "agreement": "The methods agree on the sign. In r²SCAN, PBEsol and RPBE the activation energy is lower along the interface. They span 0.09 eV, or 41% of the largest.", "with_the_segregation_energy_counted": {"about": "That difference plus the segregation energy is the change in the activation energy of the flux of Sn, while it's dilute and in equilibrium with the perfect crystal. A strongly bound one soon fills its sites, and then gains less.", "easiest_direction_less_the_perfect_crystal_eV": {"r²SCAN": -0.66, "PBEsol": -0.63, "RPBE": -0.63}, "agreement": "The methods agree on the sign. In r²SCAN, PBEsol and RPBE that flux has a lower activation energy along the interface. They span 0.03 eV, or 5% of the largest."}, "log10_rates": {"about": "The common logarithm of (kT/h) exp(−E/kT), per second, with that activation energy as E. The prefactor is assumed, and entropies and correlation are left out, so it may be off by a few powers of ten.", "at_100_C": {"easiest direction": {"r²SCAN": -6.8, "PBEsol": -8.3, "RPBE": -5.1, "spread": 3.2}, "perfect crystal": {"r²SCAN": -9.8, "PBEsol": -11.0, "RPBE": -6.7, "spread": 4.3}}, "at_400_C": {"easiest direction": {"r²SCAN": 2.2, "PBEsol": 1.4, "RPBE": 3.2, "spread": 1.8}, "perfect crystal": {"r²SCAN": 0.6, "PBEsol": -0.1, "RPBE": 2.3, "spread": 2.4}}}}, "structures": {"of": "Sn in place of Cu, with one Cu vacancy, at the interface, relaxed in r²SCAN", "cell_A": [[-3.7923, 15.3264, 0.0], [-11.3769, -10.9474, 0.0], [0.0, 0.0, 23.3596]], "interface_at_z_A": 11.68, "symbols": "Ru Ru Ru Ru Ru Ru Ru Ru Ru Ru Ru Ru Ru Ru Ru Ru Ru Ru Ru Ru Ru Ru Ru Ru Ru Ru Ru Ru Ru Ru Ru Ru Ru Ru Ru Ru Cu Cu Cu Cu Cu Cu Cu Cu Cu Cu Cu Cu Cu Cu Cu Cu Cu Cu Cu Cu Cu Cu Cu Cu Cu Cu Cu Cu Cu Cu Cu Cu Cu Cu Cu Cu Cu Cu Cu Ru Ru Ru Ru Ru Ru Ru Ru Ru Ru Ru Ru Ru Ru Ru Ru Ru Ru Ru Ru Ru Ru Ru Ru Ru Ru Ru Ru Ru Ru Ru Ru Ru Ru Ru Ru Ru Ru Ru Ru Ru Ru Ru Ru Ru Ru Ru Ru Ru Ru Ru Ru Ru Ru Ru Ru Ru Ru Ru Ru Ru Ru Ru Ru Ru Ru Ru Ru Ru Ru Ru Ru Ru Ru Ru Ru Ru Ru Ru Ru Ru Ru Ru Ru Ru Ru Ru Ru Ru Ru Ru Ru Ru Ru Ru Ru Ru Ru Ru Ru Ru Ru Ru Ru Ru Ru Ru Ru Cu Cu Cu Cu Cu Cu Cu Cu Cu Cu Cu Cu Cu Cu Cu Cu Cu Cu Cu Cu Cu Cu Cu Cu Cu Cu Cu Cu Cu Cu Cu Cu Cu Cu Cu Cu Cu Cu Cu Cu Cu Cu Cu Cu Cu Cu Cu Cu Cu Cu Cu Cu Cu Cu Cu Cu Cu Cu Cu Cu Cu Cu Cu Cu Cu Cu Cu Cu Cu Cu Cu Cu Cu Cu Cu Cu Cu Cu Cu Cu Cu Cu Cu Cu Cu Cu Cu Cu Cu Cu Cu Cu Cu Cu Cu Cu Cu Cu Cu Cu Cu Cu Cu Cu Cu Cu Cu Cu Cu Cu Cu Cu Cu Cu Cu Cu Cu Cu Cu Cu Cu Cu Cu Cu Cu Cu Cu Cu Cu Cu Cu Cu Cu Cu Cu Cu Cu Cu Cu Cu Cu Cu Cu Cu Cu Cu Cu Cu Cu Cu Cu Cu Cu Cu Cu Cu Cu Cu Cu Cu Cu Cu Cu Cu Cu Cu Cu Cu Cu Cu Cu Cu Cu Cu Cu Cu Cu Cu Cu Cu Cu Cu Cu Cu Cu Cu Cu Cu Cu Cu Cu Cu Cu Cu Cu Cu Cu Cu Cu Cu Cu Cu Cu Cu Cu Cu Cu Cu Cu Cu Cu Cu Cu Cu Cu Cu Cu Cu Cu Cu Cu Cu Cu Cu Cu Cu Cu Cu Cu Cu Cu Cu Sn", "lowest_form_A": [[-15.15, 4.38, 19.22], [-3.14, 3.22, 19.2], [-2.56, 0.69, 19.21], [-8.22, 4.76, 19.21], [-5.67, 4.04, 19.2], [-5.11, 1.44, 19.2], [-10.78, 5.44, 19.21], [-7.6, 2.21, 19.21], [-6.98, -0.37, 19.22], [-12.61, 3.62, 19.21], [-10.09, 2.89, 19.21], [-9.49, 0.32, 19.22], [-6.3, 6.56, 19.22], [5.71, 5.42, 19.2], [6.29, 2.88, 19.21], [0.62, 6.95, 19.21], [3.18, 6.23, 19.2], [3.74, 3.63, 19.2], [-1.93, 7.63, 19.21], [1.25, 4.4, 19.21], [1.86, 1.82, 19.22], [-3.76, 5.81, 19.21], [-1.25, 5.08, 19.21], [-0.64, 2.51, 19.22], [-12.62, 13.13, 19.22], [-0.62, 11.98, 19.2], [-0.04, 9.44, 19.21], [-5.7, 13.52, 19.21], [-3.14, 12.8, 19.2], [-2.58, 10.2, 19.2], [-8.25, 14.2, 19.21], [-5.07, 10.97, 19.21], [-4.46, 8.39, 19.22], [-10.09, 12.38, 19.21], [-7.57, 11.64, 19.21], [-6.96, 9.08, 19.22], [-2.05, 1.56, 21.5], [-12.31, 1.55, 21.6], [-13.63, 3.63, 21.5], [-8.44, -0.75, 21.44], [-9.72, 1.51, 21.48], [-11.02, 3.68, 21.46], [-5.84, -0.76, 21.48], [-7.1, 1.33, 21.5], [-8.45, 3.56, 21.46], [-3.31, -0.72, 21.46], [-4.51, 1.46, 21.6], [-5.96, 3.51, 21.6], [-7.22, 5.77, 21.48], [6.8, 3.75, 21.5], [-3.46, 3.74, 21.6], [-4.78, 5.82, 21.5], [0.41, 1.44, 21.44], [-0.87, 3.7, 21.48], [-2.17, 5.87, 21.46], [3.01, 1.43, 21.48], [1.75, 3.52, 21.5], [0.4, 5.75, 21.46], [5.54, 1.46, 21.46], [4.34, 3.64, 21.6], [2.89, 5.7, 21.6], [1.63, 7.96, 21.48], [0.48, 10.32, 21.5], [-9.78, 10.31, 21.6], [-11.1, 12.38, 21.5], [-5.91, 8.01, 21.44], [-7.19, 10.26, 21.48], [-8.49, 12.44, 21.46], [-3.31, 8.0, 21.48], [-4.57, 10.09, 21.5], [-5.92, 12.32, 21.46], [-0.78, 8.03, 21.46], [-1.98, 10.21, 21.6], [-3.43, 12.26, 21.6], [-4.69, 14.53, 21.48], [-1.04, 1.06, 12.82], [-4.24, 4.38, 12.83], [-3.56, 1.82, 12.83], [-9.21, 5.82, 12.82], [-6.72, 5.06, 12.83], [-6.11, 2.5, 12.83], [-5.45, 0.0, 12.82], [-8.65, 3.22, 12.84], [-8.03, 0.69, 12.81], [-7.38, -1.82, 12.81], [-11.16, 4.02, 12.76], [-10.54, 1.43, 12.87], [-6.32, 6.54, 14.94], [-3.17, 3.26, 14.96], [-2.53, 0.71, 14.94], [-8.21, 4.72, 14.92], [-5.69, 3.99, 14.96], [-5.06, 1.45, 14.96], [-10.74, 5.45, 14.89], [-7.58, 2.16, 14.95], [-6.95, -0.38, 14.94], [-12.64, 3.64, 14.93], [-10.12, 2.9, 14.92], [-9.48, 0.34, 14.96], [-1.06, 1.07, 17.1], [-4.21, 4.36, 17.11], [-3.59, 1.8, 17.12], [-9.28, 5.81, 17.07], [-6.75, 5.09, 17.1], [-6.12, 2.54, 17.12], [-5.48, -0.02, 17.1], [-8.65, 3.27, 17.08], [-8.01, 0.72, 17.1], [-13.69, 4.73, 17.1], [-11.16, 4.0, 17.07], [-10.54, 1.44, 17.1], [7.81, 3.25, 12.81], [4.61, 6.56, 12.83], [5.28, 4.01, 12.83], [-0.37, 8.01, 12.83], [2.12, 7.24, 12.83], [2.74, 4.69, 12.83], [3.4, 2.18, 12.81], [0.19, 5.41, 12.84], [0.82, 2.88, 12.82], [1.48, 0.38, 12.82], [-2.34, 6.22, 12.84], [-1.72, 3.64, 12.83], [2.53, 8.73, 14.94], [5.68, 5.45, 14.96], [6.31, 2.9, 14.94], [0.64, 6.9, 14.92], [3.16, 6.17, 14.96], [3.79, 3.63, 14.96], [-1.9, 7.65, 14.92], [1.26, 4.36, 14.94], [1.9, 1.81, 14.94], [-3.8, 5.82, 14.94], [-1.27, 5.09, 14.92], [-0.64, 2.53, 14.94], [7.79, 3.26, 17.1], [4.64, 6.55, 17.11], [5.26, 3.99, 17.12], [-0.43, 8.0, 17.08], [2.1, 7.28, 17.1], [2.73, 4.73, 17.12], [3.37, 2.17, 17.1], [0.2, 5.46, 17.08], [0.84, 2.9, 17.1], [-4.85, 6.92, 17.1], [-2.32, 6.19, 17.08], [-1.69, 3.63, 17.1], [1.49, 9.81, 12.82], [-1.74, 13.15, 12.87], [-1.04, 10.56, 12.84], [-6.7, 14.58, 12.83], [-4.21, 13.82, 12.83], [-3.59, 11.26, 12.83], [-2.93, 8.76, 12.83], [-6.13, 11.98, 12.84], [-5.5, 9.45, 12.82], [-4.85, 6.94, 12.82], [-8.66, 12.79, 12.84], [-8.05, 10.21, 12.83], [-3.79, 15.3, 14.94], [-0.65, 12.02, 14.97], [-0.0, 9.47, 14.94], [-5.69, 13.48, 14.92], [-3.17, 12.74, 14.98], [-2.53, 10.21, 14.97], [-8.22, 14.22, 14.92], [-5.06, 10.92, 14.94], [-4.43, 8.38, 14.94], [-10.12, 12.39, 14.94], [-7.6, 11.66, 14.92], [-6.96, 9.1, 14.94], [1.47, 9.83, 17.1], [-1.68, 13.12, 17.12], [-1.06, 10.56, 17.12], [-6.75, 14.57, 17.08], [-4.22, 13.85, 17.1], [-3.59, 11.3, 17.12], [-2.96, 8.74, 17.1], [-6.12, 12.03, 17.08], [-5.49, 9.47, 17.1], [-11.16, 13.48, 17.1], [-8.64, 12.75, 17.08], [-8.01, 10.2, 17.1], [-0.84, 0.7, 0.18], [-10.98, 0.73, 0.22], [-12.26, 2.95, 0.23], [-7.18, -1.45, 0.18], [-8.47, 0.71, 0.18], [-9.74, 2.91, 0.19], [-10.95, 5.11, 0.19], [-5.9, 0.71, 0.22], [-7.22, 2.86, 0.23], [-8.44, 5.07, 0.19], [-3.34, 0.7, 0.24], [-4.65, 2.9, 0.28], [-5.93, 5.08, 0.22], [-14.77, 4.37, 2.26], [-9.72, -0.02, 2.26], [-11.0, 2.18, 2.27], [-12.25, 4.39, 2.27], [-7.2, -0.0, 2.26], [-8.48, 2.17, 2.26], [-9.72, 4.36, 2.26], [-4.66, -0.01, 2.28], [-5.94, 2.17, 2.29], [-7.19, 4.36, 2.27], [-2.12, -0.03, 2.27], [-3.39, 2.17, 2.3], [-4.66, 4.37, 2.29], [-11.0, 3.64, 4.32], [-5.95, -0.73, 4.33], [-7.22, 1.45, 4.34], [-8.46, 3.64, 4.32], [-3.41, -0.74, 4.32], [-4.68, 1.45, 4.35], [-5.93, 3.64, 4.34], [-7.19, 5.82, 4.34], [-2.14, 1.43, 4.34], [-12.26, 1.44, 4.34], [-13.52, 3.64, 4.34], [-8.47, -0.74, 4.34], [-9.74, 1.44, 4.32], [-9.72, 2.91, 6.36], [-11.02, 5.09, 6.4], [-5.97, 0.73, 6.4], [-7.2, 2.92, 6.39], [-8.47, 5.1, 6.39], [-3.44, 0.71, 6.4], [-4.68, 2.91, 6.41], [-5.93, 5.11, 6.41], [-0.9, 0.71, 6.41], [-11.01, 0.69, 6.38], [-12.26, 2.91, 6.39], [-7.22, -1.46, 6.41], [-8.49, 0.72, 6.41], [-8.44, 2.2, 8.44], [-9.76, 4.36, 8.42], [-4.75, -0.0, 8.44], [-5.95, 2.2, 8.48], [-7.19, 4.4, 8.45], [-2.21, -0.01, 8.46], [-3.45, 2.16, 8.48], [-4.67, 4.36, 8.48], [-14.82, 4.38, 8.49], [-9.75, -0.02, 8.5], [-10.93, 2.19, 8.37], [-12.28, 4.34, 8.49], [-7.24, 0.0, 8.5], [-7.32, 5.92, 10.55], [-9.51, 1.52, 10.55], [-13.69, 3.62, 10.56], [-6.04, -0.87, 10.54], [-3.61, -0.77, 10.46], [-7.13, 1.5, 10.56], [-4.74, 1.43, 10.58], [-8.47, 3.77, 10.44], [-2.23, 1.47, 10.56], [-5.95, 3.7, 10.57], [-8.49, -0.75, 10.6], [8.01, 2.89, 0.18], [-2.13, 2.92, 0.22], [-3.4, 5.14, 0.23], [1.67, 0.74, 0.18], [0.38, 2.89, 0.18], [-0.89, 5.1, 0.19], [-2.1, 7.3, 0.19], [2.95, 2.9, 0.23], [1.64, 5.05, 0.24], [0.41, 7.25, 0.19], [5.51, 2.89, 0.24], [4.2, 5.09, 0.28], [2.92, 7.27, 0.22], [-5.92, 6.56, 2.26], [-0.87, 2.16, 2.26], [-2.14, 4.37, 2.27], [-3.4, 6.58, 2.27], [1.65, 2.18, 2.27], [0.37, 4.35, 2.27], [-0.87, 6.55, 2.26], [4.19, 2.18, 2.28], [2.91, 4.36, 2.3], [1.66, 6.54, 2.28], [6.73, 2.16, 2.28], [5.45, 4.36, 2.3], [4.19, 6.56, 2.3], [-2.15, 5.82, 4.32], [2.9, 1.45, 4.34], [1.63, 3.63, 4.34], [0.38, 5.82, 4.32], [5.44, 1.44, 4.34], [4.17, 3.63, 4.35], [2.91, 5.83, 4.35], [1.66, 8.01, 4.34], [6.7, 3.62, 4.34], [-3.41, 3.63, 4.34], [-4.67, 5.84, 4.34], [0.38, 1.44, 4.34], [-0.89, 3.62, 4.33], [-0.89, 5.08, 6.37], [-2.17, 7.29, 6.37], [2.88, 2.91, 6.41], [1.64, 5.1, 6.4], [0.38, 7.28, 6.38], [5.41, 2.89, 6.41], [4.16, 5.09, 6.42], [2.92, 7.29, 6.41], [7.95, 2.89, 6.42], [-2.16, 2.88, 6.4], [-3.41, 5.09, 6.39], [1.63, 0.72, 6.42], [0.36, 2.9, 6.41], [0.38, 4.38, 8.44], [-0.91, 6.55, 8.39], [4.1, 2.17, 8.46], [2.89, 4.38, 8.48], [1.66, 6.58, 8.44], [6.64, 2.16, 8.48], [5.4, 4.33, 8.48], [4.18, 6.54, 8.48], [-5.95, 6.56, 8.5], [-0.92, 2.16, 8.49], [-2.15, 4.32, 8.43], [-3.44, 6.54, 8.45], [1.6, 2.18, 8.5], [1.56, 8.1, 10.54], [-3.37, 3.58, 10.57], [-0.77, 3.66, 10.52], [-4.7, 5.75, 10.56], [2.76, 1.33, 10.54], [-2.13, 5.72, 10.43], [5.2, 1.35, 10.48], [1.66, 3.71, 10.56], [4.08, 3.59, 10.58], [0.39, 5.95, 10.43], [6.61, 3.62, 10.57], [2.9, 5.88, 10.57], [0.32, 1.46, 10.59], [1.69, 9.46, 0.18], [-8.45, 9.49, 0.22], [-9.73, 11.71, 0.23], [-4.65, 7.3, 0.18], [-5.94, 9.46, 0.18], [-7.21, 11.67, 0.19], [-8.43, 13.87, 0.19], [-3.37, 9.47, 0.22], [-4.69, 11.62, 0.23], [-5.91, 13.82, 0.19], [-0.81, 9.46, 0.24], [-2.12, 11.66, 0.28], [-3.4, 13.84, 0.22], [-12.24, 13.13, 2.26], [-7.2, 8.73, 2.26], [-8.47, 10.94, 2.28], [-9.72, 13.15, 2.27], [-4.67, 8.75, 2.26], [-5.95, 10.92, 2.27], [-7.19, 13.12, 2.26], [-2.13, 8.75, 2.28], [-3.41, 10.93, 2.29], [-4.66, 13.11, 2.27], [0.41, 8.73, 2.27], [-0.87, 10.93, 2.29], [-2.14, 13.13, 2.29], [-8.47, 12.4, 4.32], [-3.42, 8.02, 4.33], [-4.69, 10.2, 4.34], [-5.94, 12.39, 4.32], [-0.88, 8.01, 4.32], [-2.15, 10.2, 4.34], [-3.41, 12.39, 4.34], [-4.67, 14.58, 4.33], [0.38, 10.19, 4.33], [-9.73, 10.2, 4.35], [-10.99, 12.4, 4.34], [-5.94, 8.01, 4.34], [-7.21, 10.19, 4.33], [-7.22, 11.65, 6.38], [-8.49, 13.86, 6.38], [-3.44, 9.48, 6.4], [-4.69, 11.67, 6.39], [-5.95, 13.86, 6.38], [-0.9, 9.46, 6.39], [-2.16, 11.66, 6.4], [-3.42, 13.86, 6.39], [1.64, 9.47, 6.42], [-8.48, 9.45, 6.4], [-9.74, 11.66, 6.4], [-4.69, 7.29, 6.41], [-5.96, 9.47, 6.41], [-5.96, 10.94, 8.44], [-7.25, 13.12, 8.39], [-2.22, 8.75, 8.44], [-3.45, 10.96, 8.47], [-4.69, 13.16, 8.44], [0.34, 8.73, 8.45], [-0.92, 10.9, 8.44], [-2.18, 13.14, 8.43], [-12.27, 13.13, 8.5], [-7.24, 8.71, 8.5], [-8.48, 10.88, 8.43], [-9.76, 13.11, 8.45], [-4.72, 8.76, 8.5], [-4.84, 14.68, 10.55], [-9.7, 10.12, 10.57], [-7.1, 10.2, 10.52], [-11.01, 12.31, 10.56], [-3.51, 7.9, 10.54], [-8.46, 12.26, 10.43], [-1.06, 7.98, 10.45], [-4.66, 10.26, 10.55], [-2.24, 10.16, 10.57], [-5.97, 12.5, 10.43], [0.3, 10.15, 10.56], [-3.5, 12.46, 10.57], [-5.96, 8.0, 10.6], [-12.09, 1.58, 10.57]], "top_of_the_easiest_route_A": [[-15.15, 4.38, 19.22], [-3.14, 3.22, 19.2], [-2.56, 0.69, 19.21], [-8.22, 4.76, 19.21], [-5.67, 4.04, 19.2], [-5.11, 1.44, 19.2], [-10.78, 5.44, 19.21], [-7.6, 2.21, 19.21], [-6.98, -0.37, 19.22], [-12.61, 3.62, 19.21], [-10.09, 2.89, 19.21], [-9.49, 0.32, 19.22], [-6.3, 6.56, 19.22], [5.71, 5.42, 19.2], [6.29, 2.88, 19.21], [0.62, 6.95, 19.21], [3.18, 6.23, 19.2], [3.74, 3.63, 19.2], [-1.93, 7.63, 19.21], [1.25, 4.4, 19.21], [1.86, 1.82, 19.22], [-3.76, 5.81, 19.21], [-1.25, 5.08, 19.21], [-0.64, 2.51, 19.22], [-12.62, 13.13, 19.22], [-0.62, 11.98, 19.2], [-0.04, 9.44, 19.21], [-5.7, 13.52, 19.21], [-3.14, 12.8, 19.2], [-2.58, 10.2, 19.2], [-8.25, 14.2, 19.21], [-5.07, 10.97, 19.21], [-4.46, 8.39, 19.22], [-10.09, 12.38, 19.21], [-7.57, 11.64, 19.21], [-6.96, 9.08, 19.22], [-2.05, 1.56, 21.5], [-12.31, 1.55, 21.6], [-13.63, 3.63, 21.5], [-8.44, -0.75, 21.44], [-9.72, 1.51, 21.48], [-11.02, 3.68, 21.46], [-5.84, -0.76, 21.48], [-7.1, 1.33, 21.5], [-8.45, 3.56, 21.46], [-3.31, -0.72, 21.46], [-4.51, 1.46, 21.6], [-5.96, 3.51, 21.6], [-7.22, 5.77, 21.48], [6.8, 3.75, 21.5], [-3.46, 3.74, 21.6], [-4.78, 5.82, 21.5], [0.41, 1.44, 21.44], [-0.87, 3.7, 21.48], [-2.17, 5.87, 21.46], [3.01, 1.43, 21.48], [1.75, 3.52, 21.5], [0.4, 5.75, 21.46], [5.54, 1.46, 21.46], [4.34, 3.64, 21.6], [2.89, 5.7, 21.6], [1.63, 7.96, 21.48], [0.48, 10.32, 21.5], [-9.78, 10.31, 21.6], [-11.1, 12.38, 21.5], [-5.91, 8.01, 21.44], [-7.19, 10.26, 21.48], [-8.49, 12.44, 21.46], [-3.31, 8.0, 21.48], [-4.57, 10.09, 21.5], [-5.92, 12.32, 21.46], [-0.78, 8.03, 21.46], [-1.98, 10.21, 21.6], [-3.43, 12.26, 21.6], [-4.69, 14.53, 21.48], [-1.04, 1.08, 12.83], [-4.24, 4.38, 12.83], [-3.57, 1.84, 12.84], [-9.23, 5.85, 12.83], [-6.73, 5.07, 12.82], [-6.13, 2.51, 12.83], [-5.48, 0.02, 12.83], [-8.67, 3.26, 12.84], [-8.04, 0.71, 12.82], [-7.38, -1.82, 12.82], [-11.2, 4.06, 12.83], [-10.54, 1.48, 12.86], [-6.32, 6.56, 14.93], [-3.17, 3.28, 14.97], [-2.54, 0.73, 14.96], [-8.22, 4.73, 14.91], [-5.69, 4.0, 14.95], [-5.06, 1.46, 14.96], [-10.75, 5.48, 14.92], [-7.6, 2.18, 14.94], [-6.96, -0.37, 14.95], [-12.65, 3.65, 14.96], [-10.13, 2.92, 14.94], [-9.5, 0.35, 14.96], [-1.06, 1.08, 17.1], [-4.21, 4.37, 17.11], [-3.59, 1.81, 17.12], [-9.28, 5.82, 17.07], [-6.75, 5.1, 17.1], [-6.12, 2.55, 17.11], [-5.49, -0.01, 17.1], [-8.65, 3.28, 17.08], [-8.02, 0.72, 17.1], [-13.7, 4.74, 17.1], [-11.16, 4.01, 17.08], [-10.54, 1.45, 17.1], [7.82, 3.28, 12.8], [4.61, 6.56, 12.83], [5.29, 4.02, 12.83], [-0.38, 8.03, 12.84], [2.12, 7.25, 12.83], [2.73, 4.7, 12.83], [3.38, 2.21, 12.83], [0.18, 5.44, 12.84], [0.81, 2.9, 12.82], [1.47, 0.39, 12.83], [-2.34, 6.25, 12.83], [-1.73, 3.66, 12.83], [2.52, 8.74, 14.94], [5.68, 5.46, 14.95], [6.32, 2.92, 14.94], [0.63, 6.92, 14.92], [3.16, 6.19, 14.95], [3.79, 3.65, 14.96], [-1.9, 7.66, 14.94], [1.26, 4.37, 14.94], [1.89, 1.82, 14.95], [-3.8, 5.83, 14.94], [-1.28, 5.1, 14.93], [-0.65, 2.55, 14.95], [7.79, 3.27, 17.09], [4.64, 6.56, 17.11], [5.26, 3.99, 17.11], [-0.43, 8.01, 17.08], [2.1, 7.29, 17.1], [2.73, 4.74, 17.11], [3.36, 2.18, 17.1], [0.2, 5.47, 17.08], [0.83, 2.91, 17.1], [-4.85, 6.92, 17.09], [-2.32, 6.19, 17.08], [-1.69, 3.64, 17.1], [1.49, 9.84, 12.82], [-1.73, 13.16, 12.87], [-1.06, 10.56, 12.84], [-6.72, 14.62, 12.84], [-4.21, 13.84, 12.85], [-3.61, 11.27, 12.81], [-2.94, 8.76, 12.84], [-6.16, 12.07, 12.82], [-5.48, 9.5, 12.72], [-4.85, 6.95, 12.81], [-8.68, 12.82, 12.82], [-8.04, 10.25, 12.8], [-3.8, 15.32, 14.95], [-0.65, 12.03, 14.97], [-0.01, 9.48, 14.95], [-5.7, 13.5, 14.92], [-3.17, 12.75, 14.96], [-2.55, 10.22, 14.96], [-8.23, 14.23, 14.92], [-5.07, 10.94, 14.91], [-4.44, 8.4, 14.93], [-10.12, 12.4, 14.94], [-7.6, 11.67, 14.92], [-6.95, 9.12, 14.9], [1.46, 9.83, 17.1], [-1.68, 13.13, 17.12], [-1.07, 10.56, 17.12], [-6.75, 14.58, 17.08], [-4.22, 13.86, 17.1], [-3.6, 11.31, 17.12], [-2.96, 8.74, 17.1], [-6.12, 12.04, 17.07], [-5.49, 9.48, 17.09], [-11.17, 13.49, 17.1], [-8.64, 12.76, 17.07], [-8.01, 10.2, 17.1], [-0.83, 0.67, 0.18], [-10.97, 0.7, 0.22], [-12.24, 2.92, 0.24], [-7.16, -1.49, 0.18], [-8.45, 0.67, 0.18], [-9.72, 2.88, 0.19], [-10.94, 5.08, 0.19], [-5.89, 0.68, 0.22], [-7.2, 2.83, 0.23], [-8.43, 5.03, 0.19], [-3.33, 0.67, 0.24], [-4.64, 2.87, 0.28], [-5.92, 5.05, 0.22], [-14.75, 4.3, 2.26], [-9.7, -0.09, 2.26], [-10.97, 2.12, 2.27], [-12.23, 4.33, 2.27], [-7.18, -0.07, 2.27], [-8.46, 2.1, 2.26], [-9.7, 4.3, 2.26], [-4.64, -0.07, 2.28], [-5.92, 2.11, 2.3], [-7.17, 4.29, 2.26], [-2.1, -0.09, 2.27], [-3.38, 2.11, 2.3], [-4.64, 4.32, 2.3], [-10.96, 3.55, 4.32], [-5.91, -0.82, 4.35], [-7.18, 1.35, 4.35], [-8.43, 3.54, 4.31], [-3.38, -0.84, 4.34], [-4.65, 1.36, 4.35], [-5.9, 3.55, 4.34], [-7.15, 5.73, 4.31], [-2.12, 1.34, 4.34], [-12.23, 1.35, 4.34], [-13.49, 3.55, 4.35], [-8.43, -0.84, 4.35], [-9.7, 1.34, 4.33], [-9.68, 2.78, 6.35], [-10.96, 4.98, 6.38], [-5.92, 0.6, 6.42], [-7.16, 2.79, 6.39], [-8.42, 4.98, 6.35], [-3.4, 0.6, 6.4], [-4.64, 2.79, 6.41], [-5.87, 4.99, 6.39], [-0.86, 0.59, 6.41], [-10.97, 0.57, 6.39], [-12.22, 2.79, 6.39], [-7.16, -1.59, 6.43], [-8.45, 0.58, 6.42], [-8.39, 2.03, 8.44], [-9.66, 4.23, 8.37], [-4.67, -0.17, 8.47], [-5.89, 2.05, 8.49], [-7.11, 4.26, 8.41], [-2.15, -0.16, 8.45], [-3.39, 2.02, 8.48], [-4.6, 4.23, 8.48], [-14.77, 4.22, 8.5], [-9.72, -0.2, 8.52], [-10.9, 2.02, 8.38], [-12.2, 4.23, 8.46], [-7.17, -0.16, 8.52], [-7.25, 5.76, 10.48], [-9.46, 1.31, 10.56], [-13.46, 3.56, 10.56], [-5.9, -1.04, 10.57], [-10.76, 3.44, 10.45], [-3.45, -1.04, 10.45], [-7.03, 1.31, 10.57], [-4.65, 1.23, 10.58], [-8.29, 3.56, 10.41], [-2.18, 1.26, 10.56], [-5.84, 3.56, 10.55], [-8.42, -0.9, 10.6], [8.02, 2.86, 0.17], [-2.12, 2.89, 0.22], [-3.39, 5.11, 0.24], [1.68, 0.7, 0.18], [0.39, 2.86, 0.18], [-0.88, 5.07, 0.19], [-2.09, 7.27, 0.19], [2.96, 2.87, 0.22], [1.65, 5.02, 0.23], [0.42, 7.22, 0.19], [5.52, 2.86, 0.23], [4.21, 5.06, 0.28], [2.93, 7.24, 0.22], [-5.89, 6.5, 2.25], [-0.86, 2.1, 2.26], [-2.12, 4.31, 2.28], [-3.37, 6.52, 2.28], [1.67, 2.12, 2.26], [0.39, 4.29, 2.26], [-0.85, 6.49, 2.26], [4.21, 2.12, 2.28], [2.93, 4.3, 2.3], [1.68, 6.48, 2.27], [6.75, 2.1, 2.26], [5.48, 4.3, 2.29], [4.21, 6.5, 2.3], [-2.11, 5.74, 4.33], [2.94, 1.36, 4.34], [1.67, 3.54, 4.34], [0.41, 5.73, 4.32], [5.47, 1.35, 4.32], [4.2, 3.54, 4.35], [2.94, 5.74, 4.35], [1.69, 7.92, 4.33], [6.74, 3.53, 4.33], [-3.38, 3.55, 4.35], [-4.63, 5.75, 4.34], [0.41, 1.35, 4.34], [-0.86, 3.53, 4.33], [-0.85, 4.96, 6.37], [-2.12, 7.18, 6.39], [2.92, 2.8, 6.41], [1.68, 4.98, 6.39], [0.42, 7.16, 6.37], [5.46, 2.78, 6.39], [4.2, 4.98, 6.41], [2.96, 7.18, 6.4], [8.01, 2.77, 6.38], [-2.12, 2.77, 6.4], [-3.36, 4.99, 6.41], [1.67, 0.6, 6.42], [0.4, 2.77, 6.41], [0.43, 4.22, 8.44], [-0.86, 6.39, 8.4], [4.17, 2.05, 8.44], [2.94, 4.25, 8.48], [1.7, 6.44, 8.42], [6.72, 2.03, 8.41], [5.44, 4.21, 8.48], [4.23, 6.41, 8.48], [-5.87, 6.42, 8.47], [-0.86, 2.01, 8.49], [-2.1, 4.18, 8.45], [-3.36, 6.41, 8.48], [1.66, 2.04, 8.51], [1.62, 7.93, 10.49], [-3.33, 3.41, 10.59], [-0.72, 3.45, 10.53], [-4.64, 5.63, 10.56], [2.93, 1.24, 10.55], [-2.05, 5.5, 10.48], [5.38, 1.27, 10.42], [1.74, 3.55, 10.56], [4.15, 3.48, 10.58], [0.47, 5.74, 10.41], [6.63, 3.44, 10.54], [2.96, 5.78, 10.56], [0.41, 1.3, 10.6], [1.7, 9.43, 0.18], [-8.44, 9.46, 0.22], [-9.71, 11.68, 0.24], [-4.64, 7.28, 0.18], [-5.92, 9.43, 0.18], [-7.2, 11.64, 0.2], [-8.41, 13.84, 0.2], [-3.36, 9.44, 0.22], [-4.67, 11.59, 0.23], [-5.9, 13.79, 0.19], [-0.8, 9.43, 0.23], [-2.11, 11.63, 0.28], [-3.39, 13.8, 0.22], [-12.22, 13.06, 2.27], [-7.17, 8.67, 2.26], [-8.44, 10.88, 2.28], [-9.7, 13.09, 2.28], [-4.65, 8.69, 2.26], [-5.92, 10.86, 2.27], [-7.17, 13.06, 2.26], [-2.1, 8.69, 2.28], [-3.39, 10.87, 2.3], [-4.64, 13.05, 2.28], [0.43, 8.67, 2.26], [-0.84, 10.86, 2.29], [-2.11, 13.07, 2.3], [-8.44, 12.31, 4.33], [-3.38, 7.94, 4.35], [-4.65, 10.12, 4.35], [-5.91, 12.3, 4.33], [-0.85, 7.92, 4.32], [-2.12, 10.12, 4.35], [-3.38, 12.31, 4.35], [-4.64, 14.49, 4.34], [0.42, 10.1, 4.33], [-9.7, 10.11, 4.35], [-10.96, 12.31, 4.35], [-5.9, 7.92, 4.32], [-7.18, 10.1, 4.32], [-7.19, 11.53, 6.36], [-8.44, 13.74, 6.4], [-3.4, 9.38, 6.44], [-4.66, 11.56, 6.41], [-5.91, 13.73, 6.4], [-0.86, 9.34, 6.38], [-2.13, 11.55, 6.41], [-3.39, 13.74, 6.41], [1.68, 9.34, 6.42], [-8.44, 9.33, 6.4], [-9.7, 11.54, 6.41], [-4.63, 7.18, 6.42], [-5.91, 9.33, 6.38], [-5.97, 10.74, 8.38], [-7.15, 12.93, 8.43], [-2.18, 8.61, 8.47], [-3.47, 10.83, 8.54], [-4.68, 12.98, 8.51], [0.38, 8.57, 8.43], [-0.91, 10.74, 8.43], [-2.13, 13.01, 8.43], [-12.2, 12.98, 8.49], [-7.18, 8.54, 8.45], [-8.44, 10.73, 8.46], [-9.66, 12.94, 8.5], [-4.66, 8.63, 8.55], [-4.76, 14.49, 10.52], [-9.66, 10.01, 10.59], [-7.09, 9.85, 10.5], [-10.92, 12.21, 10.57], [-3.46, 7.74, 10.58], [-8.16, 12.02, 10.52], [-1.04, 7.75, 10.46], [-5.4, 11.54, 10.54], [-2.4, 9.99, 10.61], [0.26, 9.87, 10.56], [-3.3, 12.47, 10.59], [-5.9, 7.8, 10.58], [-12.12, 1.23, 10.59]]}, "run_times": ["search for forms and paths on the learned potential PET-MAD, 8 runs (107 to 417 atoms): 3 to 6,841 s each on 8 vCPUs (AMD EPYC, Intel Xeon).", "search for forms and paths on the learned potential PET-MAD, 2 runs (416 to 418 atoms): 5,334 to 11,453 s each on 60 vCPUs (AMD EPYC, Intel Xeon).", "r²SCAN relaxations of forms, paths and saddles in the DFT code, 43 runs (416 to 417 atoms): 271 to 3,411 s each on 32 vCPUs (AMD EPYC, AMD EPYC 9755, Intel Xeon, Intel Xeon 6975P-C).", "search for forms and paths on the learned potential PET-MAD, 7 runs (416 to 417 atoms): 2 to 357 s each on 32 vCPUs (AMD EPYC, Intel Xeon).", "r²SCAN single point, with a search for lower electronic states, in the DFT code, 14 runs (416 to 417 atoms): 276 to 326 s each on one H100.", "PBEsol stresses of the perfect crystal, for its lattice, in the DFT code (1 atoms): 4 s on 16 vCPUs (AMD EPYC).", "PBEsol single point, with a search for lower electronic states, in the DFT code, 5 runs (416 to 417 atoms): 62 to 82 s each on one H100.", "RPBE stresses of the perfect crystal, for its lattice, in the DFT code (1 atoms): 5 s on 16 vCPUs (AMD EPYC).", "RPBE single point, with a search for lower electronic states, in the DFT code, 5 runs (416 to 417 atoms): 82 to 99 s each on one H100.", "r²SCAN relaxations of forms, paths and saddles in the DFT code, 5 runs (107 to 108 atoms): 99 to 197 s each on 8 vCPUs (AMD EPYC).", "r²SCAN single point, with a search for lower electronic states, in the DFT code (108 atoms): 31 s on one H200.", "PBEsol single point, with a search for lower electronic states, in the DFT code, 4 runs (107 to 108 atoms): 311 to 409 s each on 8 vCPUs (AMD EPYC).", "RPBE single point, with a search for lower electronic states, in the DFT code, 4 runs (107 to 108 atoms): 330 to 417 s each on 8 vCPUs (AMD EPYC).", "r²SCAN single point, with a search for lower electronic states, in the DFT code, 5 runs (107 to 108 atoms): 323 to 605 s each on 16 vCPUs (AMD EPYC)."]}